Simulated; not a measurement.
{"material": "I-43d Bi₄Ge₃O₁₂(110) on I-43d Bi₄Si₃O₁₂(110)", "family": "junctions of semiconductors and insulators", "design": {"substrate": "Bi4Si3O12", "film": "Bi4Ge3O12", "fit": 1}, "method": "One abrupt interface between two stoichiometric slabs in vacuum, at 0 K, with the film strained to the substrate. Indices are on the axes of each space group's standard setting. Each crystal was relaxed beforehand in r²SCAN+rVV10 in VASP. The learned potential PET-MAD ranked its faces and endings, and with D3 chose the arrangement, and but for magnetic metals and some other magnets set the film's thinning and inner displacements and each slab's far face, which DFT holds as they are. r²SCAN+rVV10 in our DFT code (PAW, 480 eV, dipole correction) relaxed up to 6 Å on each side of the interface, and the same atoms of each slab alone, for up to three pairs of endings. The values are those of the pair with the highest work of separation less the cost of its two cuts, which is the potential's less what the bare slabs gain in DFT. Band edges are those of the unstrained bulk crystals in HSE06, plus any spin–orbit shift, lined up by the atoms' potentials in each slab's middle, and followed to the interface along any field there. The spin–orbit shifts of Bi₄Si₃O₁₂ and Bi₄Ge₃O₁₂ are HSE06's own, on that build. They're how far the whole zone's edges move, against the mean potential, when the coupling is turned on.", "check_against_measurements": {"summary": "The valence offsets were compared with published measurements on 103 pairs, whatever face was measured, and the conduction offsets on 40, many of them derived from measured gaps. They were 0.91 and 0.93 eV off (root mean square). Half of the valence offsets were within 0.38 eV, but 19 missed by over 1 eV, and the worst by 3.9 eV. Sorted afterwards, those with a face that is said to be made neutral by a partly filled plane, or with a warning of a field, did no better than predicting no change, and those with a gap of over 6 eV were about 1.2 eV off. The work and the dipole are unchecked. About a fifth of the library was added after this comparison: most of its magnets, ordered alloys and semimetals, every crystal of over 24 atoms, and those with Pr, Nd or a noble gas.", "properties": {"valence offset": {"bar": "missed, with a mean error in a change of 0.92 eV, against a bar of 0.35 and 1.76 for predicting no change", "least_change_taken_as_resolved": "0.95 eV"}, "conduction offset": {"bar": "missed, with a mean error in a change of 0.70 eV, against a bar of 0.35 and 1.42 for predicting no change", "least_change_taken_as_resolved": "0.95 eV"}}}, "warnings": ["Only those faces of Bi₄Si₃O₁₂ that have small cells were tried, so it may have one of lower energy.", "Only those faces of Bi₄Ge₃O₁₂ that have small cells were tried, so it may have one of lower energy.", "Nothing tests how far the two crystals would react in time, or whether this interface could be grown. Other faces, endings or oxygen contents can give very different values."], "caution": "Some of these results are doubtful; see the notes after them.", "substrate": {"formula": "Bi4Si3O12", "space_group": "I-43d", "lattice_lengths_A": [10.239, 10.239, 10.239], "face": "(110)", "cells_in_the_ending": 1, "outer_planes_before_relaxing": "O, Bi at 0.6 Å, O at 1.1 Å, BiSiO₂ at 1.7 Å (the cut goes through a plane of Bi₂, and leaves it partly filled, with Bi)", "on_the_relaxed_bare_face": "each element's outermost atom lies at a depth of 0.0 Å for O, 0.7 Å for Bi and 1.3 Å for Si", "hse06_gap_eV": 4.69, "r2scan_rvv10_gap_without_spin_orbit_coupling_eV": 4.54, "spin_orbit_coupling_included": true, "bare_ionisation_energy_eV": 7.23, "bare_electron_affinity_eV": 2.54}, "film": {"formula": "Bi4Ge3O12", "space_group": "I-43d", "lattice_lengths_A": [10.468, 10.468, 10.468], "face": "(110)", "cells_in_the_ending": 1, "outer_planes_before_relaxing": "O, Bi at 0.6 Å, O at 1.0 Å, GeO₂ at 1.7 Å (the cut goes through a plane of GeO₂, and leaves it partly filled, with O)", "on_the_relaxed_bare_face": "each element's outermost atom lies at a depth of 0.0 Å for O, 0.6 Å for Bi and 1.6 Å for Ge", "note": "The lattice lengths are the unstrained crystal's, and the bare levels the strained film's.", "hse06_gap_eV": 4.44, "r2scan_rvv10_gap_without_spin_orbit_coupling_eV": 4.15, "spin_orbit_coupling_included": true, "bare_ionisation_energy_eV": 7.02, "bare_electron_affinity_eV": 2.58}, "fit": "1 cell of Bi₄Ge₃O₁₂(110) on 1 of Bi₄Si₃O₁₂(110), with [1-1-1] along [1-1-1], in 74.1 Å² and 190 atoms; the film is strained by −2.2% and −2.2% in the plane and +1.5% along its normal", "values": {"valence_offset_eV": 0.28, "conduction_offset_eV": 0.03, "work_of_separation_J_per_m2": 1.23, "shortest_distance_across_A": 2.17, "interface_dipole_eV": 0.07, "alignment": "between types I and II, as the two conduction edges are nearly level"}, "standard_errors": {}, "definitions": {"valence_offset_eV": "The film's valence edge less the substrate's.", "conduction_offset_eV": "The film's conduction edge less the substrate's.", "work_of_separation_J_per_m2": "The energy to part the interface into two relaxed slabs, with the film still strained.", "shortest_distance_across_A": "The shortest distance between an atom of the substrate and one of the film.", "interface_dipole_eV": "How far joining raises the film's levels against the substrate's, from where a common vacuum level puts them."}, "search": ["the learned potential PET-MAD, with D3's dispersion, relaxed 64 placings of 2 pairs of endings, and has a work of separation of 1.20 J/m² for this one", "Bi₄Si₃O₁₂ ends, before relaxing and in one cell of its face, in O, Bi at 0.6 Å, O at 1.1 Å, BiSiO₂ at 1.7 Å (the cut goes through a plane of Bi₂, and leaves it partly filled, with Bi)", "Bi₄Ge₃O₁₂ ends, before relaxing and in one cell of its face, in O, Bi at 0.6 Å, O at 1.0 Å, GeO₂ at 1.7 Å (the cut goes through a plane of GeO₂, and leaves it partly filled, with O)"], "other_endings": null, "bonding": "shortest distance across 2.17 Å (Bi–O, the film's atom first); contacts within 1.17 times their covalent radii and 0.7 Å of both atoms' shortest: Bi–O 4.0 per nm² at 2.17–2.43 Å, O–Bi 2.7 per nm² at 2.34–2.40 Å", "structure": {"cell_A": [[8.867, 0.0, 0.0], [-2.956, 8.36, 0.0], [0.0, 0.0, 51.2]], "symbols": "O Bi O Si O O Bi O O Si O O Bi O O Si O O Bi Bi O O Si O O Bi O O Si O O Bi O O Si O O Bi Bi O O Si O O Bi O O Si O O Bi O O Si O O Bi Bi O O Si O O Bi O O Si O O Bi O O Si O O Bi Bi O O Si O O Bi O O Si O O Bi O O Si O Bi O O Bi O Ge O O Bi O O Ge O O Bi O O Ge O O Bi Bi O O Ge O O Bi O O Ge O O Bi O O Ge O O Bi Bi O O Ge O O Bi O O Ge O O Bi O O Ge O O Bi Bi O O Ge O O Bi O O Ge O O Bi O O Ge O O Bi Bi O O Ge O O Bi O O Ge O O Bi O O Ge O Bi O", "substrate_atoms": 95, "positions_from_the_learned_potential_A": [[-1.24, 4.66, 6.77], [5.41, 4.82, 7.48], [4.1, 3.22, 7.73], [-0.74, 3.81, 8.04], [-0.19, 2.3, 7.91], [6.65, 3.7, 8.81], [0.67, 7.05, 8.39], [4.18, 0.7, 8.64], [4.49, 8.1, 8.88], [3.81, 2.23, 8.98], [0.28, 4.7, 8.99], [2.23, 2.37, 9.42], [0.36, 1.0, 9.43], [4.86, 5.55, 9.56], [2.39, 6.4, 9.41], [3.93, 6.91, 9.79], [-0.51, 7.37, 10.1], [4.6, 2.64, 10.37], [6.09, 4.13, 10.96], [1.61, 4.24, 10.67], [0.07, 2.56, 11.17], [3.82, 7.35, 11.35], [-0.73, 6.8, 11.62], [6.55, 6.5, 11.83], [0.09, 5.42, 11.86], [4.89, 0.67, 11.89], [6.56, 2.07, 12.16], [4.52, 4.6, 12.41], [-0.73, 2.07, 12.55], [-0.2, 7.9, 12.7], [-0.2, 0.61, 12.97], [4.91, 6.95, 13.18], [2.12, 4.02, 13.22], [3.86, 2.05, 13.25], [3.69, 3.66, 13.44], [2.76, 8.21, 13.76], [-0.57, 3.07, 13.84], [0.48, 4.92, 14.35], [1.96, 0.74, 14.35], [-2.05, 7.25, 14.86], [4.24, 4.03, 14.94], [2.22, 7.84, 15.25], [2.38, 6.23, 15.45], [0.64, 8.2, 15.48], [6.39, 2.77, 15.52], [-1.68, 4.79, 15.73], [1.28, 3.72, 16.0], [-2.22, 6.27, 16.16], [6.04, 0.36, 16.32], [5.08, 6.29, 16.59], [3.43, 4.86, 16.8], [1.6, 1.25, 16.84], [8.03, 2.23, 16.87], [0.74, 2.61, 17.06], [5.34, 3.25, 17.38], [-1.35, 6.75, 17.45], [3.0, 0.0, 17.97], [7.43, 0.0, 17.97], [3.08, 6.75, 18.48], [0.91, 3.25, 18.56], [5.17, 2.61, 18.87], [3.6, 2.23, 19.07], [6.04, 1.25, 19.1], [-1.0, 4.86, 19.14], [0.64, 6.29, 19.35], [1.64, 0.36, 19.68], [2.22, 6.26, 19.76], [5.75, 3.68, 19.95], [2.75, 4.8, 20.23], [1.96, 2.75, 20.43], [5.09, 8.23, 20.48], [-2.04, 6.24, 20.47], [-2.21, 7.84, 20.74], [-0.2, 4.12, 20.99], [2.36, 7.27, 21.06], [6.46, 0.83, 21.61], [4.88, 4.88, 21.6], [3.82, 3.06, 22.15], [-1.68, 8.15, 22.25], [-0.68, 3.74, 22.5], [-0.41, 2.1, 22.5], [6.58, 3.95, 22.78], [0.6, 6.97, 22.49], [4.13, 0.63, 22.95], [4.23, 7.99, 23.25], [3.68, 2.11, 23.49], [0.15, 4.71, 23.48], [2.15, 2.17, 24.02], [0.43, 0.88, 24.06], [4.44, 5.39, 23.83], [2.07, 6.56, 24.05], [3.7, 6.78, 24.22], [4.7, 2.5, 24.69], [5.96, 4.14, 25.1], [4.04, 7.09, 25.75], [3.67, 4.25, 44.43], [6.03, 7.77, 43.93], [-1.07, 6.46, 43.92], [3.79, 5.54, 43.32], [3.2, 7.18, 43.58], [5.37, 6.11, 42.71], [2.72, 2.62, 42.98], [1.59, 0.27, 42.55], [7.79, 0.91, 42.59], [-0.54, 7.04, 42.38], [3.08, 4.57, 41.96], [1.12, 6.94, 41.96], [2.8, 8.3, 41.8], [7.1, 3.56, 41.86], [0.95, 3.03, 41.81], [-0.64, 2.28, 41.57], [3.75, 1.76, 41.27], [-1.18, 6.41, 40.86], [6.1, 4.94, 40.61], [1.51, 5.01, 40.45], [3.06, 6.68, 40.18], [8.22, 1.65, 39.92], [3.9, 2.4, 39.62], [5.56, 2.81, 39.42], [2.97, 3.85, 39.3], [1.22, 0.13, 39.32], [5.6, 6.98, 39.1], [-1.31, 4.51, 38.93], [3.92, 7.09, 38.68], [3.28, 1.28, 38.42], [6.22, 0.29, 38.27], [7.14, 2.24, 38.06], [1.17, 5.26, 38.02], [-0.69, 7.25, 37.84], [-0.53, 5.52, 37.73], [0.29, 0.9, 37.45], [3.74, 6.16, 37.21], [2.7, 4.27, 36.82], [4.18, 0.09, 36.8], [5.22, 1.97, 36.41], [-1.18, 5.08, 36.16], [0.95, 1.34, 35.88], [0.78, 3.07, 35.77], [2.65, 1.07, 35.59], [5.66, 6.42, 35.56], [4.74, 4.47, 35.34], [1.8, 5.46, 35.19], [5.4, 2.9, 34.93], [0.14, 0.37, 34.66], [7.09, 2.8, 34.52], [-0.24, 4.33, 34.3], [1.64, 8.07, 34.27], [4.14, 6.97, 34.09], [2.45, 6.55, 33.98], [6.69, 5.79, 33.7], [4.57, 2.43, 33.46], [3.15, 0.82, 33.06], [7.59, 0.82, 33.04], [0.14, 2.43, 32.64], [2.25, 5.79, 32.4], [-1.99, 6.54, 32.12], [-0.3, 6.96, 32.01], [-2.8, 8.06, 31.83], [4.19, 4.33, 31.8], [2.65, 2.8, 31.58], [4.57, 0.37, 31.44], [0.96, 2.86, 31.15], [6.16, 5.53, 30.93], [0.3, 4.41, 30.69], [1.23, 6.4, 30.52], [7.06, 1.01, 30.39], [5.32, 3.09, 30.38], [5.34, 1.35, 30.2], [3.2, 4.94, 29.89], [0.94, 1.75, 29.75], [5.55, 8.16, 29.35], [7.02, 4.45, 29.21], [-0.75, 6.47, 28.89], [4.5, 0.94, 28.74], [3.82, 5.48, 28.31], [3.47, 7.23, 28.53], [5.55, 5.63, 28.22], [2.49, 2.19, 28.13], [2.0, 0.33, 27.06], [7.91, 0.8, 27.48], [-0.43, 7.02, 27.25], [3.16, 4.43, 27.11], [1.32, 6.78, 26.96], [5.72, 0.09, 26.87], [6.49, 3.17, 27.25], [0.62, 3.24, 27.29], [-0.85, 2.41, 26.83], [-0.84, 5.82, 26.01], [1.19, 4.9, 25.59], [7.93, 2.49, 25.08]], "relaxed_positions_A": [[-1.24, 4.66, 6.77], [5.41, 4.82, 7.48], [4.1, 3.22, 7.73], [-0.74, 3.81, 8.04], [-0.19, 2.3, 7.91], [6.65, 3.7, 8.81], [0.67, 7.05, 8.39], [4.18, 0.7, 8.64], [4.49, 8.1, 8.88], [3.81, 2.23, 8.98], [0.28, 4.7, 8.99], [2.23, 2.37, 9.42], [0.36, 1.0, 9.43], [4.86, 5.55, 9.56], [2.39, 6.4, 9.41], [3.93, 6.91, 9.79], [-0.51, 7.37, 10.1], [4.6, 2.64, 10.37], [6.09, 4.13, 10.96], [1.61, 4.24, 10.67], [0.07, 2.56, 11.17], [3.82, 7.35, 11.35], [-0.73, 6.8, 11.62], [6.55, 6.5, 11.83], [0.09, 5.42, 11.86], [4.89, 0.67, 11.89], [6.56, 2.07, 12.16], [4.52, 4.6, 12.41], [-0.73, 2.07, 12.55], [-0.2, 7.9, 12.7], [-0.2, 0.61, 12.97], [4.91, 6.95, 13.18], [2.12, 4.02, 13.22], [3.86, 2.05, 13.25], [3.69, 3.66, 13.44], [2.76, 8.21, 13.76], [-0.57, 3.07, 13.84], [0.48, 4.92, 14.35], [1.96, 0.74, 14.35], [-2.05, 7.25, 14.86], [4.24, 4.03, 14.94], [2.22, 7.84, 15.25], [2.38, 6.23, 15.45], [0.64, 8.2, 15.48], [6.39, 2.77, 15.52], [-1.68, 4.79, 15.73], [1.28, 3.72, 16.0], [-2.22, 6.27, 16.16], [6.04, 0.36, 16.32], [5.08, 6.29, 16.59], [3.43, 4.86, 16.8], [1.6, 1.25, 16.84], [8.03, 2.23, 16.87], [0.74, 2.61, 17.06], [5.34, 3.25, 17.38], [-1.35, 6.75, 17.45], [3.0, 0.0, 17.97], [7.43, 0.0, 17.97], [3.08, 6.75, 18.48], [0.91, 3.25, 18.56], [5.17, 2.61, 18.87], [3.6, 2.23, 19.07], [6.04, 1.25, 19.1], [-1.0, 4.86, 19.14], [0.64, 6.29, 19.35], [1.63, 0.36, 19.66], [2.22, 6.25, 19.76], [5.75, 3.68, 19.95], [2.75, 4.79, 20.22], [1.96, 2.75, 20.43], [5.08, 8.22, 20.48], [-2.03, 6.24, 20.47], [-2.2, 7.84, 20.73], [-0.2, 4.11, 20.98], [2.36, 7.26, 21.07], [6.47, 0.83, 21.61], [4.89, 4.87, 21.61], [3.84, 3.05, 22.14], [-1.68, 8.17, 22.24], [-0.68, 3.73, 22.49], [-0.42, 2.09, 22.49], [6.58, 3.97, 22.78], [0.61, 6.97, 22.49], [4.11, 0.62, 22.94], [4.23, 7.98, 23.24], [3.68, 2.11, 23.48], [0.18, 4.68, 23.46], [2.14, 2.19, 24.02], [0.43, 0.89, 24.05], [4.4, 5.36, 23.82], [2.06, 6.6, 24.07], [3.7, 6.77, 24.21], [4.71, 2.49, 24.68], [5.93, 4.14, 25.12], [4.05, 7.08, 25.74], [3.68, 4.25, 44.39], [6.03, 7.77, 43.89], [-1.07, 6.47, 43.88], [3.79, 5.54, 43.28], [3.2, 7.19, 43.54], [5.38, 6.12, 42.67], [2.72, 2.63, 42.94], [1.59, 0.28, 42.51], [7.8, 0.91, 42.55], [-0.54, 7.04, 42.34], [3.08, 4.57, 41.92], [1.13, 6.94, 41.92], [2.8, 8.31, 41.75], [7.11, 3.56, 41.82], [0.96, 3.03, 41.76], [-0.64, 2.29, 41.53], [3.76, 1.77, 41.22], [-1.18, 6.41, 40.82], [6.11, 4.95, 40.57], [1.51, 5.01, 40.41], [3.06, 6.69, 40.14], [8.23, 1.65, 39.88], [3.9, 2.4, 39.58], [5.57, 2.82, 39.38], [2.98, 3.86, 39.26], [1.22, 0.14, 39.28], [5.6, 6.98, 39.06], [-1.31, 4.52, 38.89], [3.92, 7.09, 38.64], [3.29, 1.28, 38.38], [6.22, 0.29, 38.23], [7.15, 2.25, 38.02], [1.17, 5.26, 37.98], [-0.69, 7.26, 37.8], [-0.53, 5.52, 37.69], [0.3, 0.91, 37.41], [3.75, 6.16, 37.17], [2.71, 4.28, 36.78], [4.19, 0.1, 36.76], [5.23, 1.98, 36.37], [-1.18, 5.09, 36.12], [0.95, 1.34, 35.84], [0.79, 3.07, 35.73], [2.65, 1.08, 35.55], [5.67, 6.43, 35.52], [4.75, 4.47, 35.3], [1.81, 5.47, 35.15], [5.4, 2.91, 34.89], [0.14, 0.38, 34.62], [7.09, 2.81, 34.48], [-0.24, 4.33, 34.26], [1.64, 8.07, 34.23], [4.14, 6.98, 34.05], [2.45, 6.55, 33.93], [6.69, 5.79, 33.66], [4.58, 2.44, 33.42], [3.16, 0.82, 33.02], [7.59, 0.83, 32.99], [0.15, 2.44, 32.6], [2.26, 5.79, 32.36], [-1.98, 6.55, 32.08], [-0.29, 6.97, 31.97], [-2.79, 8.07, 31.79], [4.2, 4.33, 31.76], [2.66, 2.81, 31.54], [4.58, 0.38, 31.39], [0.97, 2.87, 31.11], [6.16, 5.54, 30.88], [0.31, 4.42, 30.65], [1.24, 6.41, 30.49], [7.07, 1.03, 30.33], [5.32, 3.1, 30.34], [5.35, 1.36, 30.16], [3.22, 4.92, 29.84], [0.95, 1.75, 29.71], [5.56, 8.17, 29.31], [7.03, 4.46, 29.17], [-0.76, 6.49, 28.87], [4.49, 0.93, 28.7], [3.83, 5.48, 28.27], [3.48, 7.23, 28.51], [5.57, 5.63, 28.15], [2.49, 2.2, 28.11], [2.04, 0.34, 27.02], [7.94, 0.79, 27.43], [-0.41, 7.02, 27.22], [3.19, 4.43, 27.05], [1.34, 6.77, 26.95], [5.73, 0.08, 26.85], [6.48, 3.14, 27.23], [0.62, 3.25, 27.27], [-0.85, 2.42, 26.81], [-0.83, 5.82, 25.99], [1.2, 4.89, 25.57], [7.92, 2.49, 25.06]], "largest_force_eV_per_A": 0.035}, "notes_on_the_results": {"warnings": ["Bi₄Si₃O₁₂'s bare levels, and so the dipole, are those of its partly filled plane, and may be far from a real surface's. So may the line-up, where the crystals hardly bond.", "Bi₄Ge₃O₁₂'s bare levels, and so the dipole, are those of its partly filled plane, and may be far from a real surface's. So may the line-up, where the crystals hardly bond.", "The joined cell has rearranged, moving an atom of O in Bi₄Ge₃O₁₂ by 1.4 Å, and another search could end elsewhere.", "Alone, the slab of Bi₄Si₃O₁₂ has rearranged, moving an atom of O by 1.2 Å. Its bare levels are that slab's, and the work is measured against it.", "Alone, the slab of Bi₄Ge₃O₁₂ has rearranged, moving an atom of O by 1.7 Å, much as in the joined cell. Its bare levels are that slab's, and the work is measured against it.", "The comparison with measurements had no search of the whole zone, and took every spin–orbit shift from r²SCAN, so it doesn't test how the edges of Bi₄Si₃O₁₂ and Bi₄Ge₃O₁₂ are found here."], "why_null": "Values of other_endings that aren't known to be sound are left out."}, "run_times": ["structure search with the learned potential PET-MAD and D3 (190 atoms): 676 s on 16 vCPUs (Intel Xeon).", "r²SCAN+rVV10 potentials and edges of a bulk crystal in our DFT code, 2 runs (38 atoms): 25 to 28 s each on 16 vCPUs (AMD EPYC).", "HSE06 band edges of a bulk crystal in our DFT code, 2 runs (38 atoms): 42 to 45 s each on 60 vCPUs (AMD EPYC).", "r²SCAN+rVV10 relaxation of a slab in our DFT code, 5 runs (95 to 190 atoms): 69 to 1,188 s each on 16 vCPUs (AMD EPYC, Intel Xeon).", "r²SCAN+rVV10 single point of a slab in our DFT code, 2 runs (190 atoms): 154 to 160 s each on 60 vCPUs (Intel Xeon).", "r²SCAN+rVV10 single point of a slab in our DFT code, 3 runs (95 atoms): 122 to 137 s each on 16 vCPUs (AMD EPYC).", "HSE06 band edges of Bi₄Si₃O₁₂, at listed points and over the zone, in our DFT code (38 atoms): 83 s on 16 vCPUs (Intel Xeon).", "HSE06 band edges of Bi₄Si₃O₁₂ over the zone, without and with spin–orbit coupling, each started from r²SCAN, in our DFT code (38 atoms): 3,776 s on 16 vCPUs (Intel Xeon).", "HSE06 band edges of Bi₄Ge₃O₁₂, at listed points and over the zone, in our DFT code (38 atoms): 43 s on 16 vCPUs (AMD EPYC).", "HSE06 band edges of Bi₄Ge₃O₁₂ over the zone, without and with spin–orbit coupling, each started from r²SCAN, in our DFT code (38 atoms): 4,048 s on 16 vCPUs (Intel Xeon)."]}